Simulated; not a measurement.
{"film": "amorphous In–Ga–Zn oxide (In:Ga:Zn = 1:4:1)", "defect": "one added O", "series": "Added O atoms in amorphous In–Ga–Zn oxide (In:Ga:Zn = 1:4:1), from site to site", "method": "Plane-wave PAW DFT in our DFT code, at the one k-point (¼, ¼, ¼) and at the film's own fixed lattice. r²SCAN found the structures, with the middle of a smooth cutoff at 330 eV in the searches and then at 540 eV. HSE06, DD-PBE0 and HISS are single points at those structures, at 510 eV. DD-PBE0 has 1/ε∞ = 0.294 of exact exchange, by the film's calculated ε∞, and HISS is a double range-separated hybrid. An even number of electrons was relaxed without spin, and then tested for a lower magnetic state in r²SCAN, but in the hybrids only at a peroxide's saddles with a narrow gap. \"HSE06, relaxed\" is no single point, but has each structure converged again in HSE06. At each charge DFT relaxed starting structures about the site. Where a first round of those gave a form of the wanted sort, with an even number of electrons, a learned potential proposed more. The lowest form of that sort was taken, which needn't be the lowest in the cell. Where hops were searched, it then settled, step by step, into any lower minimum that it reaches with its charge kept, either over less than 0.2 eV or, if that minimum is no hop away, by a way no higher than its lowest hop. The film wasn't annealed about it. At −2 the added O is an oxide ion like the rest, and is taken to be the one that is left over when all O are matched to the perfect film's sites by the least movement. At 0 two O are bonded, as a peroxide. The first starts lay within about 3.5 Å of the chosen O, and were followed wherever they relaxed to. The charge −1, which has one hole within 4.2 Å of the added O, was searched from their forms. A single hole counts as trapped if two atoms have at least 0.45 of its spin in r²SCAN, by Hirshfeld's moments. r²SCAN tends to spread a hole, and to distort the film too little about it. It may find none where a hybrid would, and the hybrids' single points may bind one too weakly. That, or a missed form, would make the correlation energy U too low. So a hole was also relaxed in HSE06 directly, with the metals pushed back from one O near the defect, and the spin set there. It began from r²SCAN's lowest minimum, or from the form with no hole, and r²SCAN's starts may include its result. In \"HSE06, relaxed\", levels and comparisons between sites take the lower of the two forms, unless that hole went over 4.2 Å away. Where it's over 0.1 eV the lower, those comparisons leave out the other methods' values that involve this charge, as a film's means always do. They leave out those values in every method where HSE06's hole didn't stay at the defect, and r²SCAN's lies over 0.2 eV above one that spread or went elsewhere. A hop moves the defect by over 1.5 Å, or changes which anions are bonded to each other. It keeps its charge all the way, and in r²SCAN has a barrier back of at least 0.15 eV. Ways on which the charge leaves for a band weren't aimed at, and don't count. An oxide ion often moves by pushing on the next, so any O within 3 Å of it may make that move. But where the spare's own place moves no more than 1.5 Å, it's called a rearrangement, and isn't ranked among the ion's hops. A peroxide's paths were searched without spin, so a lower one on which its two holes part would be missed. A hop's barrier is r²SCAN's highest saddle over the start, with no zero-point energy or correction for images. Where it has several, those within 0.1 eV of that one were tested too, and some lower ones, as where its prefactor is large. So was every saddle at which a peroxide's bond is over 1.6 Å long, or shared with a third O, as the hybrids raise those. Its rate adds the waiting time over any of them that lengthens the wait by a quarter or more in some method. An untested one may still be the slowest. A rate is along that one way, and counts no time in any minimum but the start. A hop's end may fall further. A single hop may be undone, so these aren't the activation energies of diffusion. Climbing-image nudged elastic bands (NEBs) ran towards the likeliest neighbouring minima. A saddle was sought at each hump, and any that converged was relaxed down both sides, until saddles, or NEBs with no hump, joined the two ends, or a few rounds had run. The lowest hops found are given, with each sort of end in turn. Rates are from harmonic transition-state theory with quantum modes and no thermal expansion, times Skodje and Truhlar's tunnelling factor for a parabolic barrier. A prefactor is one saddle's rate divided by exp(−barrier/kT), so it includes the zero-point energy, which the barrier leaves out. Every method's rate has r²SCAN's prefactor, in which any other mode within 15 cm⁻¹ of zero counts as 15. The modes are the whole cell's, at the lower cutoff. Structures and charges are r²SCAN's. A way that was still unjoined after a few rounds of NEBs was dropped, unless those put it under every joined hop, in which case more were run. In, Ga and Zn count as bonded to O, F or N within 2.65, 2.35 and 2.5 Å, and to Cl within 0.35 more. Two anions are bonded within 2.1 Å, or 2.3 with Cl. A metal's count of O leaves out an added O₂. Its bond to O is broken or made if it passes that length by 0.15 Å on both sides.", "film's_making": "The film is modelled by 8 cubic, periodic and stoichiometric cells of 174 atoms, with no surface and no hydrogen of their own. A learned potential cooled each from a melt, at 10 K/ps from 1,900 to 700 K, at no pressure. r²SCAN relaxed the cells to zero pressure, though a cube keeps a shear stress of about 1 GPa, and aged them: it put a vacancy (neutral, and +2) or a proton at each O, or a hydride beside each metal atom, relaxed, undid that and relaxed again, and kept any form that was over 0.04 eV lower with no O–O or metal–metal bond. A wider search can still find lower ones. A sputtered or ALD film isn't made so, and its structure may differ.", "known_errors": "At 14 sites of seven such defects in two compositions, r²SCAN's search was repeated with about twice the starts and paths. Two, of F and Cl in an O's place, found lower starts and hadn't ended. Of the others' 14 lowest barriers, eight stayed within 0.05 eV, and six fell, by 3 to 23%, so a lower hop is often missed. Converged again in cells four times as large, in r²SCAN at the lower cutoff, 13 barriers moved by 0.06 eV (root mean square; 4% of their mean), and one of them by about 20%. Another, which moves 26 atoms, didn't converge there. At the same structures, 94 r²SCAN barriers, none of them O₂'s, differed in VASP by 0.05 eV (root mean square; 4% of their mean), and the oxide ion's by 9%. Against the RPA at the same structures, 131 barriers of F, Cl, N₂ and the oxide ion differed by 8% in r²SCAN, 4% in HSE06, 5% in DD-PBE0 and 14% in HISS (root mean squares, over their mean of 1.3 eV). But 31 of a peroxide were on average 5% under the RPA's in r²SCAN, and 28% over it in HSE06, 33% in DD-PBE0 and 55% in HISS. These defects' prefactors weren't tested, and nor was the harmonic approximation.", "lab_check": "We know of no measured barrier or rate that is surely this defect's, so these values are unchecked.", "cell": {"atoms": "In12 Ga48 Zn12 O102", "side_Å": 12.95, "film's_density_g/cm³": 5.53}, "site": "cell 3, site 134, an O that was chosen at random, apart from its cell's others", "charges": [{"charge": "−2", "start": {"it_is": "an oxide ion", "its_anions": [{"atom": "O", "its_metals_(and_how_many_O_each_has)": "Ga at 1.84 Å (4 O), In at 2.12 Å (5 O), In at 2.22 Å (6 O)", "Bader_charge_e": -1.32}]}, "other_charges'_lowest_forms,_with_electrons_at_the_conduction_edge": {"0": {"away_Å": 6.2, "over_this_start,_with_that_move_but_no_barrier_eV": {"r²SCAN": 2.27, "HSE06": 2.6, "DD-PBE0": 3.54, "HISS": 3.38, "HSE06, relaxed": 2.62}}, "−1": {"away_Å": 0.1, "over_this_start,_with_that_move_but_no_barrier_eV": {"HSE06, relaxed": 2.23}}}, "search": "43 relaxations at neighbouring places, 21 NEBs and 15 saddles, some of which may be the same", "hops": [{"hop": "the spare oxide ion moves on", "the_spare's_place_moves,_whichever_O_takes_it,_by_Å": 4.36, "saddles_on_the_way": 2, "film's_change": {"furthest_move": "O by 1.77 Å", "move_over_0.5_Å": "3 O, 1 Ga and 1 In", "bonds_broken": "2 In–O, 2 Ga–O and 1 Zn–O", "bonds_made": "6 Ga–O"}, "saddle": {"its_unstable_mode_moves_most": "O", "moving_O's_metals": "Ga at 1.74 Å (4 O), In at 2.00 Å (5 O)", "atoms_within_3.5_Å_of_the_moving_O_xyz": "O 0.00 0.00 0.00; Ga -0.78 -1.12 -1.09; In 1.07 1.40 0.96; O 0.02 -2.77 -0.80; O 1.35 2.35 -0.99; O 0.54 0.61 2.89; Ga 1.72 1.07 -2.30; O -1.44 -0.46 -2.72; O -2.63 -1.51 -0.76; O 2.18 -1.69 1.73; O -0.04 3.17 1.04; O 2.39 -0.63 -2.27; O -2.58 0.42 2.18; O 3.11 0.97 1.05; Zn 1.13 -3.17 0.86", "imaginary_wavenumber_cm⁻¹": 91}, "end": {"it_is": "an oxide ion", "its_anions": [{"atom": "O", "its_metals_(and_how_many_O_each_has)": "Ga at 1.87 Å (5 O), Ga at 1.96 Å (5 O), Ga at 1.97 Å (5 O)", "Bader_charge_e": -1.33}]}, "end_over_the_start_eV": {"r²SCAN": 0.89, "HSE06": 0.91, "DD-PBE0": 0.92, "HISS": 0.99, "HSE06, relaxed": 0.9}, "barrier_eV": {"r²SCAN": 1.3, "HSE06": 1.29, "DD-PBE0": 1.29, "HISS": 1.33, "HSE06, relaxed": 1.28}, "barrier's_range_across_methods": {"eV": 0.05, "percent_of_their_mean": 4}, "zero-point_change_eV": 0.0, "rates": {"100 °C": {"prefactor_THz": 1.3, "log10_of_the_rate_per_second": {"r²SCAN": -5.4, "HSE06": -5.3, "DD-PBE0": -5.3, "HISS": -5.9, "HSE06, relaxed": -5.2}, "range_in_decades": 0.7}, "250 °C": {"prefactor_THz": 1.3, "log10_of_the_rate_per_second": {"r²SCAN": -0.4, "HSE06": -0.3, "DD-PBE0": -0.3, "HISS": -0.7, "HSE06, relaxed": -0.2}, "range_in_decades": 0.5}, "400 °C": {"prefactor_THz": 1.3, "log10_of_the_rate_per_second": {"r²SCAN": 2.4, "HSE06": 2.5, "DD-PBE0": 2.5, "HISS": 2.2, "HSE06, relaxed": 2.5}, "range_in_decades": 0.4}}}, {"hop": "the spare oxide ion moves on", "the_spare's_place_moves,_whichever_O_takes_it,_by_Å": 2.33, "saddles_on_the_way": 3, "film's_change": {"furthest_move": "O by 2.33 Å", "move_over_0.5_Å": "6 O, 1 Ga, 1 In and 1 Zn", "bonds_broken": "1 In–O, 3 Ga–O and 2 Zn–O", "bonds_made": "4 Ga–O and 1 Zn–O"}, "saddle": {"its_unstable_mode_moves_most": "O", "moving_O's_metals": "Zn at 2.05 Å (5 O), Ga at 2.12 Å (5 O), In at 2.23 Å (5 O)", "atoms_within_3.5_Å_of_the_moving_O_xyz": "O 0.00 0.00 0.00; Zn -0.46 -1.83 0.80; Ga 1.90 0.23 0.91; In -2.07 0.04 -0.82; Ga -0.45 2.21 0.97; O 1.17 -0.97 2.12; O 1.40 2.07 0.77; O -1.83 2.01 -0.19; O -2.14 -1.88 -0.17; O 2.83 -0.55 -0.51; Zn 1.85 -2.03 -1.36; O 0.83 -3.14 -0.07; O -1.90 -0.98 2.46; O -1.08 1.64 2.68; O -1.74 -0.13 -2.84; Ga 0.05 0.10 -3.34; In 1.77 2.67 -1.22; O 1.36 1.30 -2.90; O 0.74 -1.57 -3.02", "imaginary_wavenumber_cm⁻¹": 88}, "end": {"it_is": "an oxide ion", "its_anions": [{"atom": "O", "its_metals_(and_how_many_O_each_has)": "Ga at 1.99 Å (5 O), Zn at 2.01 Å (5 O), In at 2.16 Å (5 O)", "Bader_charge_e": -1.33}]}, "end_over_the_start_eV": {"r²SCAN": 1.45, "HSE06": 1.37, "DD-PBE0": 1.34, "HISS": 1.28, "HSE06, relaxed": 1.36}, "barrier_eV": {"r²SCAN": 1.61, "HSE06": 1.6, "DD-PBE0": 1.59, "HISS": 1.57, "HSE06, relaxed": 1.59}, "barrier's_range_across_methods": {"eV": 0.04, "percent_of_their_mean": 3}, "zero-point_change_eV": 0.03, "other_saddles_that_slow_it": [{"over_r²SCAN's_highest_eV": {"r²SCAN": -0.07, "HSE06": -0.1, "DD-PBE0": -0.11, "HISS": -0.13}, "imaginary_wavenumber_cm⁻¹": 87, "zero-point_change_eV": 0.05, "prefactor_THz": {"100 °C": 1.1, "250 °C": 1.5, "400 °C": 1.8}}], "rates": {"100 °C": {"prefactor_THz": 3.2, "log10_of_the_rate_per_second": {"r²SCAN": -9.4, "HSE06": -9.1, "DD-PBE0": -9.0, "HISS": -8.7, "HSE06, relaxed": -9.1}, "range_in_decades": 0.7}, "250 °C": {"prefactor_THz": 4.0, "log10_of_the_rate_per_second": {"r²SCAN": -3.1, "HSE06": -2.9, "DD-PBE0": -2.8, "HISS": -2.6, "HSE06, relaxed": -2.9}, "range_in_decades": 0.6}, "400 °C": {"prefactor_THz": 4.5, "log10_of_the_rate_per_second": {"r²SCAN": 0.3, "HSE06": 0.5, "DD-PBE0": 0.6, "HISS": 0.8, "HSE06, relaxed": 0.6}, "range_in_decades": 0.5}}, "notes": ["Its rates count the other saddle given too, while the barrier and the prefactor beside them are those of r²SCAN's highest alone. A height over it is from single points at both saddles, as the search left them, with spin tested only at a narrow gap. Relaxed HSE06 takes HSE06's."]}], "barriers_of_the_other_hops_that_were_found,_in_r²SCAN_at_the_lower_cutoff_eV": [1.83], "notes": ["While its hops were searched, it settled 0.09 eV under the first search's lowest form, in r²SCAN, and they start from there."]}, {"charge": "0", "start": {"it_is": "a peroxide ion", "bonds": ["O–O at 1.475 Å"], "its_anions": [{"atom": "O", "its_metals_(and_how_many_O_each_has)": "In at 2.21 Å (6 O), Zn at 2.29 Å (5 O)", "Bader_charge_e": -0.68}, {"atom": "O", "its_metals_(and_how_many_O_each_has)": "Zn at 1.97 Å (5 O), Ga at 1.98 Å (5 O)", "Bader_charge_e": -0.73}]}, "other_charges'_lowest_forms,_with_electrons_at_the_conduction_edge": {"−1": {"away_Å": 6.2, "over_this_start,_with_that_move_but_no_barrier_eV": {"HSE06, relaxed": -0.39}}, "−2": {"away_Å": 6.2, "over_this_start,_with_that_move_but_no_barrier_eV": {"r²SCAN": -2.27, "HSE06": -2.6, "DD-PBE0": -3.54, "HISS": -3.38, "HSE06, relaxed": -2.62}}}, "search": "36 relaxations at neighbouring places, 13 NEBs and 14 saddles, some of which may be the same", "hops": [{"hop": "the O–O bond passes to another pair of O", "saddles_on_the_way": 1, "film's_change": {"furthest_move": "O by 2.40 Å", "move_over_0.5_Å": "2 O", "bonds_broken": "1 In–O, 1 Ga–O and 2 Zn–O", "bonds_made": "1 In–O and 2 Ga–O"}, "saddle": {"its_unstable_mode_moves_most": "O", "bonds": ["O–O at 1.823 Å"], "its_anions": [{"atom": "O", "its_metals_(and_how_many_O_each_has)": "Ga at 1.97 Å (6 O), In at 2.10 Å (5 O), Zn at 2.26 Å (5 O)", "Bader_charge_e": -0.92}, {"atom": "O", "its_metals_(and_how_many_O_each_has)": "Zn at 2.06 Å (5 O), Ga at 2.08 Å (6 O), Zn at 2.33 Å (5 O)", "Bader_charge_e": -0.71}], "moving_O's_metals": "Zn at 2.06 Å (5 O), Ga at 2.08 Å (6 O), Zn at 2.33 Å (5 O)", "atoms_within_3.5_Å_of_the_moving_O_xyz": "O 0.00 0.00 0.00; O -0.95 -1.56 0.09; Zn -0.58 -0.32 1.95; Ga -0.87 -0.78 -1.72; O 0.47 2.05 -0.20; Zn -1.39 1.87 0.04; O -2.13 0.64 -1.57; O 0.77 -1.85 -1.85; In 2.50 0.59 1.03; O 1.31 -0.68 2.35; O -0.90 1.59 2.36; O -0.05 0.35 -3.05; In 0.49 -3.08 -0.04; Ga 1.47 2.69 -1.68", "imaginary_wavenumber_cm⁻¹": 269}, "end": {"it_is": "a peroxide ion", "bonds": ["O–O at 1.483 Å"], "its_anions": [{"atom": "O", "its_metals_(and_how_many_O_each_has)": "In at 2.11 Å (5 O), Ga at 2.11 Å (5 O)", "Bader_charge_e": -0.69}, {"atom": "O", "its_metals_(and_how_many_O_each_has)": "Ga at 1.94 Å (5 O), Zn at 2.03 Å (4 O)", "Bader_charge_e": -0.73}]}, "end_over_the_start_eV": {"r²SCAN": 0.73, "HSE06": 0.73, "DD-PBE0": 0.73, "HISS": 0.71, "HSE06, relaxed": 0.73}, "barrier_eV": {"r²SCAN": 1.42, "HSE06": 1.78, "DD-PBE0": 1.85, "HISS": 2.02, "HSE06, relaxed": 1.8}, "barrier's_range_across_methods": {"eV": 0.6, "percent_of_their_mean": 34}, "zero-point_change_eV": -0.01, "rates": {"100 °C": {"prefactor_THz": 8.4, "log10_of_the_rate_per_second": {"r²SCAN": -6.3, "HSE06": -11.1, "DD-PBE0": -12.1, "HISS": -14.4, "HSE06, relaxed": -11.4}, "range_in_decades": 8.1}, "250 °C": {"prefactor_THz": 8.1, "log10_of_the_rate_per_second": {"r²SCAN": -0.8, "HSE06": -4.2, "DD-PBE0": -4.9, "HISS": -6.6, "HSE06, relaxed": -4.4}, "range_in_decades": 5.8}, "400 °C": {"prefactor_THz": 7.9, "log10_of_the_rate_per_second": {"r²SCAN": 2.2, "HSE06": -0.4, "DD-PBE0": -1.0, "HISS": -2.3, "HSE06, relaxed": -0.6}, "range_in_decades": 4.5}}}], "barriers_of_the_other_hops_that_were_found,_in_r²SCAN_at_the_lower_cutoff_eV": [1.48, 1.68, 1.69, 1.75, 1.77, 2.06, 2.72], "notes": ["In r²SCAN, HSE06, DD-PBE0, HISS and relaxed HSE06, another charge's lowest form lies under the top of every hop that was found, so it may sooner change its charge in a film that has free electrons. Doing so in place may take more."]}], "note_on_the_runs": "A run of rough relaxations has up to four, with the time of all and the steps of the longest.", "run_times": ["rough r²SCAN relaxations of a search, in our DFT code, 21 runs (175 atoms): 305 to 2,782 s each on 4 vCPUs (AMD EPYC, AMD EPYC 9755, Intel Xeon).", "rough r²SCAN bands, with their saddles and descents, in our DFT code, 34 runs (175 atoms): 235 to 4,421 s each on 4 vCPUs (AMD EPYC, AMD EPYC 9755, Intel Xeon).", "r²SCAN saddle search and single point, in our DFT code, 3 runs (175 atoms): 238 to 364 s each on 8 vCPUs (AMD EPYC, AMD EPYC 9755).", "single points in HSE06, DD-PBE0, HISS, with the search for lower states, in our DFT code, 6 runs (175 atoms): 39 to 58 s each on one H100.", "HSE06 saddle search and single point, in our DFT code, 3 runs (175 atoms): 26 to 34 s each on one H100.", "r²SCAN relaxation and single point, in our DFT code, 3 runs (175 atoms): 237 to 325 s each on 8 vCPUs (AMD EPYC, AMD EPYC 9755).", "HSE06 relaxation and single point, in our DFT code, 3 runs (175 atoms): 23 to 34 s each on one H100.", "the whole cell's rough r²SCAN force constants, by finite differences, in our DFT code, 6 runs (175 atoms): 175 to 222 s each on one H100.", "single points in r²SCAN, HSE06, DD-PBE0, HISS, with the search for lower states, in our DFT code, 2 runs (175 atoms): 40 to 73 s each on one H100."]}